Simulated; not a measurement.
{"reaction": "Rh(EtCp)(CO)2 + HCOOH → Rh(HCOO)(CO)2 + EtCpH", "what": "Protolysis in the gas: the HCOO of HCOOH takes the place of EtCp on Rh, and that leaves with its H.", "abbreviations": {"EtCpH": "1-ethylcyclopentadiene, C7H10", "EtCp": "ethylcyclopentadienyl, C7H9", "HCOO": "formate"}, "about": "One reaction of two uncharged molecules in the gas. The first is a precursor for atomic layer or chemical vapour deposition, a fragment of one or the product of its earlier exchanges, and the other a co-reactant, etchant, by-product or radical that it may meet. Such reactions run where doses overlap, and are only analogues of those on a surface. The reaction was listed by rule, so the same pair may react faster in another way, and its molecules may never have been made. Each is taken as a monomer, though some, such as BH3 and many of Al's, dimerise. Formulas show which atoms are joined, and no multiple bonds.", "method": {"program": "PySCF 2.15.1, in Gaussian basis sets with density fitting. Elements beyond Kr have scalar-relativistic core potentials, and lighter ones no relativity.", "search": "The learned potential OrbMol-v2 searched each molecule's shapes, conformers and spins. It sought the path from random guesses with the bonds half made, and by drawing the free molecules together, and followed each saddle down on both sides. Isomers of one complex are taken to interconvert freely.", "structures": "The lowest few forms of each molecule and the lowest path's saddles were relaxed in ωB97X-D3(BJ), in def2-TZVP with def2-SVP on C and H. So were that path's intermediates, and the reactants' complex and the deepest one where the potential binds them by over 34 kJ/mol, in one whole spin. That functional also gave the harmonic vibrations (by finite differences), the dipoles, the Mayer bond orders and the Hirshfeld charges, whose free atoms are spherical, spin-restricted Hartree–Fock ones.", "energies": "Single points on those structures in def2-TZVPD, with no counterpoise correction. ωB97M-V is the main method, and each molecule has the spin that is lowest in it. Open shells are unrestricted, and so is a singlet saddle, pair's complex or molecule with a partly filled d shell, where ωB97X-D3(BJ) finds that lower. Those states were tested for stability only in that functional, from which the others start. The d⁰ molecules of Cr, Ru and Os were tested too, unless a doubt says otherwise, but are taken as open shells only where all four functionals prefer that by 8 kJ/mol or more, since exact exchange favours it. Other singlet molecules are restricted and untested. r²SCAN has no exact exchange, and usually puts barriers too low. Spin–orbit coupling is left out, but for the levels of free O, OH and halogen atoms, which are from separate first-order PBE0 runs in our DFT code.", "thermal_terms": "Ideal gases at 1 bar, of rigid rotors with unscaled harmonic vibrations, each in one conformer. The entropy of modes under about 100 cm⁻¹ is damped by Grimme's formula. All the methods share these terms.", "rates": "Transition-state theory from the free reactants over each saddle, with Eckart's tunnelling. That is in series with their meeting, as hard spheres 5 Å across, and with the products' parting, by detailed balance with such a meeting (or for a single product, with its falling apart at kT/h). They're forward rates, in the limit of high pressure, with any complex in a steady state. An error of 10 kJ/mol changes one eightfold at 300 °C. The shared entropies' error can be tenfold too, and isn't in the spread."}, "known_errors": ["Against measurements on small molecules, ωB97M-V missed three of our five marks. Its reaction enthalpies are off by 7 kJ/mol on average (8%) in 27 cases with no transition metal, which passed, and by 20 (24%) in 14 with one, which missed. Its 16 rates of abstraction are off threefold on average, which passed. Its 12 other rates are off twentyfold, and their changes between like cases by 106%, which missed. The worst are its only two of transition metals: Ti(NMe2)4 with NH3 is ten million times too slow, for no known reason, and Fe(CO)4 with H2, which changes spin, 20,000 times too fast. Its 20 activation energies are off by 7 kJ/mol (42%), which missed. In that order CCSD(T), which lacks that Ti case, is off by 6%, 16%, elevenfold, eightfold and 21%. Four more cases have no calculated rate. Nearly all the rates are of silanes and germanes, and none is of Mo, W, Ru, Rh or Ir, nor of an exchange between centres, a silylation, an addition to an oxo or a transfer of O.", "In 47 random cases with a rate, most of them small, a separate search from other random starts gave one over ten times higher in 1 (2%), by 300,000 times, and over ten times lower in 2.", "DFT refines only the potential's lowest saddle for a stage, unless that fails. "], "molecules": {"Rh(EtCp)(CO)2": {"spin": "singlet", "reacting_bonds": ["Rh–C 2.22 Å, order 0.40; summed over that group's 5 donor atoms, 1.67"], "charges_e": ["Rh +0.21"], "dipole_D": 2.66, "symmetry_number": 1}, "HCOOH": {"spin": "singlet", "reacting_bonds": ["H–O 0.97 Å, order 0.95"], "dipole_D": 1.52, "symmetry_number": 1}, "Rh(HCOO)(CO)2": {"spin": "singlet", "reacting_bonds": ["Rh–O 2.11 Å, order 0.42; summed over that group's 2 donor atoms, 0.84"], "charges_e": ["Rh +0.28"], "dipole_D": 0.24, "symmetry_number": 2}, "EtCpH": {"spin": "singlet", "reacting_bonds": ["H–C 1.11 Å, order 0.92"], "dipole_D": 0.76, "symmetry_number": 1}}, "reaction_enthalpy_at_298_K_kJ_mol": {"ωB97M-V": 66.3, "PW6B95-D3(BJ)": 71.2, "PBE0-D3(BJ)": 74.0, "r²SCAN-D4": 63.9, "range": "10.1 kJ/mol, 15% of their mean size", "signs": "agree"}, "of_which_zero_point_kJ_mol": -1.5, "reaction_entropy_at_298_K_J_mol_K": 4.4, "ωB97M-V_reaction_free_energy_at_1_bar_kJ_mol": {"100 °C": 64.3, "200 °C": 63.4, "300 °C": 62.4, "400 °C": 61.3}, "paths": [{"whole_spin": "singlet", "tries": 264, "path": "The lowest found. A lower one may exist.", "stages": [{"saddle_between": "the reactants' complex and the products' complex, by descents on the potential, whose saddle is like this one", "imaginary_mode_cm-1": "1471i", "enthalpy_over_the_free_reactants_at_298_K_kJ_mol": {"ωB97M-V": 93.7, "PW6B95-D3(BJ)": 96.0, "PBE0-D3(BJ)": 80.9, "r²SCAN-D4": 63.3, "range": "32.7 kJ/mol, 39% of their mean size", "signs": "agree"}, "of_which_zero_point_kJ_mol": -11.5, "entropy_at_298_K_J_mol_K": -177.3, "parting": ["Rh–C 2.34 Å, order 0.38; summed over that group's 5 donor atoms, 0.80", "H–O 1.21 Å, order 0.48"], "forming": ["Rh–O 2.12 Å, order 0.33", "H–C 1.45 Å, order 0.43"], "charge_on_the_first_reactants_atoms_e": 0.08, "structure_Å": "Rh 0.00 0.00 0.00; C -5.20 -1.97 0.74; H -6.29 -1.87 0.63; H -5.01 -2.87 1.35; H -4.77 -2.15 -0.26; C -4.60 -0.73 1.39; H -5.08 -0.55 2.37; H -4.85 0.16 0.79; C -3.11 -0.78 1.59; C -2.26 -1.84 1.28; H -2.55 -2.78 0.82; C -0.92 -1.48 1.63; H -0.08 -2.17 1.67; C -0.94 -0.15 2.14; H -0.17 0.31 2.76; C -2.31 0.33 2.06; H -2.69 1.10 2.74; C 1.61 -0.03 0.87; O 2.61 -0.05 1.43; C 0.83 0.60 -1.59; O 1.32 0.96 -2.55; O -1.78 0.06 -1.16; C -2.62 0.98 -1.10; H -3.25 1.16 -1.99; O -2.83 1.74 -0.10; H -2.46 1.15 0.88"}], "lowest_complexes_found": [{"what": "the reactants' complex", "enthalpy_over_the_free_reactants_at_298_K_kJ_mol": {"ωB97M-V": -29.8, "PW6B95-D3(BJ)": -27.5, "PBE0-D3(BJ)": -31.0, "r²SCAN-D4": -32.0, "range": "4.5 kJ/mol, 15% of their mean size", "signs": "agree"}, "entropy_at_298_K_J_mol_K": -158.6, "parting": ["Rh–C 2.23 Å, order 0.40; summed over that group's 5 donor atoms, 1.78", "H–O 0.99 Å, order 0.90"], "forming": ["Rh–O 3.40 Å, order 0.00", "H–C 2.82 Å, order 0.00"], "charge_on_the_first_reactants_atoms_e": 0.08}]}], "rates": {"°C": [100, 200, 300, 400], "log10_rate_constant_cm3_per_molecule_and_s": {"ωB97M-V": [-28.3, -25.6, -23.8, -22.5], "PW6B95-D3(BJ)": [-28.6, -25.8, -24.0, -22.6], "PBE0-D3(BJ)": [-26.7, -24.3, -22.7, -21.5], "r²SCAN-D4": [-24.6, -22.6, -21.3, -20.3], "range": [4.0, 3.2, 2.7, 2.3]}, "ωB97M-V_log10_chance_per_collision": [-18.8, -16.2, -14.4, -13.1], "ωB97M-V_limited_at_300_°C_by": "a saddle", "ωB97M-V_tunnelling_factor_at_the_highest_saddle": [4.1, 2.4, 1.8, 1.5]}, "doubts": ["Some of these results are doubtful; see the notes after them."], "notes_on_the_results": {"doubts": ["On the potential the singlet saddle's descent towards the reactants stops in a strained form, about 79 kJ/mol over them. The way between the two wasn't sought, so the barrier may be higher."]}, "run_times": ["search over shapes, conformers and spins, with the learned potential OrbMol-v2, 4 runs (5 to 21 atoms): 21 to 160 s each on 4 vCPUs (AMD EPYC).", "ωB97X-D3(BJ) relaxations and vibrations, and single points in four functionals, in PySCF, 2 runs (9 to 21 atoms): 421 to 4,668 s each on 8 vCPUs (AMD EPYC).", "ωB97X-D3(BJ) relaxations and vibrations, and single points in four functionals, in PySCF, 2 runs (5 to 17 atoms): 63 to 633 s each on 4 vCPUs (AMD EPYC).", "search for a reaction's path, with the learned potential OrbMol-v2, 3 runs (26 atoms): 832 to 1,543 s each on 16 vCPUs (AMD EPYC, Intel Xeon).", "ωB97X-D3(BJ) saddle search and vibrations, and single points in four functionals, in PySCF (26 atoms): 3,922 s on 16 vCPUs (AMD EPYC).", "ωB97X-D3(BJ) relaxation of a complex, its vibrations, and single points in four functionals, in PySCF (26 atoms): 4,296 s on 16 vCPUs (AMD EPYC)."]}